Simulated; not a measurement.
{"material": "P4/nmm BaHCl(001) on P4/nmm BaHI(001)", "family": "junctions of semiconductors and insulators", "design": {"substrate": "BaHI", "film": "BaHCl", "fit": 1}, "method": "One abrupt interface between two stoichiometric slabs in vacuum, at 0 K, with the film strained to the substrate. Indices are on the axes of each space group's standard setting. Each crystal was relaxed beforehand in r²SCAN+rVV10 in VASP. The learned potential PET-MAD ranked its faces and endings, and with D3 chose the arrangement, and but for magnetic metals and some other magnets set the film's thinning and inner displacements and each slab's far face, which DFT holds as they are. r²SCAN+rVV10 in our DFT code (PAW, 480 eV, dipole correction) relaxed up to 6 Å on each side of the interface, and the same atoms of each slab alone, for up to three pairs of endings. The values are those of the pair with the highest work of separation less the cost of its two cuts, which is the potential's less what the bare slabs gain in DFT. Band edges are those of the unstrained bulk crystals in HSE06, plus any spin–orbit shift from r²SCAN in VASP, lined up by the atoms' potentials in each slab's middle, and followed to the interface along any field there.", "check_against_measurements": {"summary": "The valence offsets were compared with published measurements on 103 pairs, whatever face was measured, and the conduction offsets on 40, many of them derived from measured gaps. They were 0.91 and 0.93 eV off (root mean square). Half of the valence offsets were within 0.38 eV, but 19 missed by over 1 eV, and the worst by 3.9 eV. Sorted afterwards, those with a face that is said to be made neutral by a partly filled plane, or with a warning of a field, did no better than predicting no change, and those with a gap of over 6 eV were about 1.2 eV off. The work and the dipole are unchecked. About a fifth of the library was added after this comparison: most of its magnets, ordered alloys and semimetals, every crystal of over 24 atoms, and those with Pr, Nd or a noble gas.", "properties": {"valence offset": {"bar": "missed, with a mean error in a change of 0.92 eV, against a bar of 0.35 and 1.76 for predicting no change", "least_change_taken_as_resolved": "0.95 eV"}, "conduction offset": {"bar": "missed, with a mean error in a change of 0.70 eV, against a bar of 0.35 and 1.42 for predicting no change", "least_change_taken_as_resolved": "0.95 eV"}}}, "warnings": ["Nothing tests how far the two crystals would react in time, or whether this interface could be grown. Other faces, endings or oxygen contents can give very different values."], "substrate": {"formula": "BaHI", "space_group": "P4/nmm", "lattice_lengths_A": [4.715, 4.715, 7.7], "face": "(001)", "cells_in_the_ending": 1, "outer_planes_before_relaxing": "I, Ba at 1.3 Å, H₂ at 2.6 Å", "on_the_relaxed_bare_face": "each element's outermost atom lies at a depth of 0.0 Å for I, 1.4 Å for Ba and 2.7 Å for H", "hse06_gap_eV": 3.49, "r2scan_rvv10_gap_without_spin_orbit_coupling_eV": 3.06, "spin_orbit_coupling_included": true, "bare_ionisation_energy_eV": 6.09, "bare_electron_affinity_eV": 2.6}, "film": {"formula": "BaHCl", "space_group": "P4/nmm", "lattice_lengths_A": [4.369, 4.369, 7.188], "face": "(001)", "cells_in_the_ending": 1, "outer_planes_before_relaxing": "Cl, Ba at 1.0 Å, H₂ at 2.5 Å", "on_the_relaxed_bare_face": "each element's outermost atom lies at a depth of 0.0 Å for Cl, 1.1 Å for Ba and 2.7 Å for H", "note": "The lattice lengths are the unstrained crystal's, and the bare levels the strained film's.", "hse06_gap_eV": 4.43, "r2scan_rvv10_gap_without_spin_orbit_coupling_eV": 3.65, "spin_orbit_coupling_included": true, "bare_ionisation_energy_eV": 6.65, "bare_electron_affinity_eV": 2.22}, "fit": "5 cells of BaHCl(001) on 4 of BaHI(001), with [2-10] along [100], in 88.9 Å² and 162 atoms; the film is strained by −3.5% and −3.5% in the plane and +4.3% along its normal", "values": {"valence_offset_eV": -0.61, "conduction_offset_eV": 0.33, "work_of_separation_J_per_m2": 0.16, "shortest_distance_across_A": 3.6, "interface_dipole_eV": -0.05, "alignment": "straddling (type I), with the lower conduction edge in BaHI and the higher valence edge in BaHI"}, "standard_errors": {}, "definitions": {"valence_offset_eV": "The film's valence edge less the substrate's.", "conduction_offset_eV": "The film's conduction edge less the substrate's.", "work_of_separation_J_per_m2": "The energy to part the interface into two relaxed slabs, with the film still strained.", "shortest_distance_across_A": "The shortest distance between an atom of the substrate and one of the film.", "interface_dipole_eV": "How far joining raises the film's levels against the substrate's, from where a common vacuum level puts them."}, "search": ["the learned potential PET-MAD, with D3's dispersion, relaxed 32 placings, and has a work of separation of 0.19 J/m² for this one", "BaHI ends, before relaxing and in one cell of its face, in I, Ba at 1.3 Å, H₂ at 2.6 Å", "BaHCl ends, before relaxing and in one cell of its face, in Cl, Ba at 1.0 Å, H₂ at 2.5 Å"], "other_endings": [], "bonding": "shortest distance across 3.60 Å (Cl–I, the film's atom first); contacts within 1.17 times their covalent radii and 0.7 Å of both atoms' shortest: none", "structure": {"cell_A": [[9.429, 0.0, 0.0], [0.0, 9.429, 0.0], [0.0, 0.0, 57.6]], "symbols": "I Ba H H Ba I I Ba H H Ba I I Ba H H Ba I I Ba H H Ba I I Ba H H Ba I I Ba H H Ba I I Ba H H Ba I I Ba H H Ba I I Ba H H Ba I I Ba H H Ba I I Ba H H Ba I I Ba H H Ba I Cl Ba H H Ba Cl Cl Ba H H Ba Cl Cl Ba H H Ba Cl Cl Ba H H Ba Cl Cl Ba H H Ba Cl Cl Ba H H Ba Cl Cl Ba H H Ba Cl Cl Ba H H Ba Cl Cl Ba H H Ba Cl Cl Ba H H Ba Cl Cl Ba H H Ba Cl Cl Ba H H Ba Cl Cl Ba H H Ba Cl Cl Ba H H Ba Cl Cl Ba H H Ba Cl", "substrate_atoms": 72, "positions_from_the_learned_potential_A": [[2.36, 0.0, 6.72], [9.43, 2.36, 8.13], [0.0, 9.43, 9.43], [2.35, 2.35, 9.43], [2.35, 0.0, 10.75], [0.0, 2.36, 12.02], [2.36, 0.0, 14.46], [0.0, 2.36, 15.76], [0.0, 0.0, 17.09], [2.36, 2.36, 17.09], [2.36, 0.0, 18.42], [0.0, 2.36, 19.72], [2.36, 0.0, 22.16], [0.01, 2.36, 23.41], [9.42, 9.41, 24.75], [2.37, 2.36, 24.75], [2.35, 0.0, 26.03], [0.08, 2.29, 27.44], [2.36, 4.71, 6.72], [9.43, 7.07, 8.13], [0.0, 4.71, 9.43], [2.35, 7.07, 9.43], [2.35, 4.72, 10.75], [0.0, 7.07, 12.02], [2.36, 4.71, 14.46], [0.0, 7.07, 15.76], [0.0, 4.71, 17.09], [2.36, 7.07, 17.09], [2.36, 4.71, 18.42], [0.0, 7.07, 19.72], [2.36, 4.71, 22.16], [9.42, 7.06, 23.42], [9.43, 4.69, 24.75], [2.32, 7.07, 24.75], [2.35, 4.72, 26.08], [9.36, 7.0, 27.4], [7.07, 0.0, 6.72], [4.71, 2.36, 8.13], [4.71, 9.43, 9.43], [7.07, 2.35, 9.43], [7.07, 0.0, 10.75], [4.71, 2.36, 12.02], [7.07, 0.0, 14.46], [4.71, 2.36, 15.76], [4.71, 0.0, 17.09], [7.07, 2.36, 17.09], [7.07, 0.0, 18.42], [4.71, 2.36, 19.72], [7.07, 0.0, 22.16], [4.71, 2.38, 23.43], [4.71, 0.03, 24.75], [7.09, 2.35, 24.76], [7.07, 0.0, 26.03], [4.76, 2.44, 27.39], [7.07, 4.71, 6.72], [4.71, 7.07, 8.13], [4.71, 4.71, 9.43], [7.07, 7.07, 9.43], [7.07, 4.72, 10.75], [4.71, 7.07, 12.02], [7.07, 4.71, 14.46], [4.71, 7.07, 15.76], [4.71, 4.71, 17.09], [7.07, 7.07, 17.09], [7.07, 4.71, 18.42], [4.71, 7.07, 19.72], [7.07, 4.71, 22.16], [4.7, 7.08, 23.43], [4.7, 4.73, 24.75], [7.04, 7.07, 24.75], [7.07, 4.71, 26.03], [4.63, 7.13, 27.37], [5.0, 3.86, 50.88], [7.82, 2.92, 49.74], [6.88, 4.8, 48.17], [5.93, 1.97, 48.17], [4.99, 3.86, 46.6], [7.82, 2.91, 45.51], [4.99, 3.86, 43.33], [7.82, 2.91, 42.25], [6.87, 4.8, 40.68], [5.93, 1.97, 40.68], [4.99, 3.85, 39.1], [7.82, 2.91, 38.02], [4.99, 3.86, 35.84], [7.82, 2.92, 34.74], [6.88, 4.79, 33.18], [5.92, 1.98, 33.21], [4.97, 3.84, 31.59], [7.76, 2.94, 30.59], [6.88, 0.09, 50.88], [0.28, 8.57, 49.74], [8.76, 1.03, 48.17], [7.82, 7.63, 48.17], [6.87, 0.08, 46.6], [0.28, 8.57, 45.51], [6.88, 0.08, 43.33], [0.28, 8.57, 42.25], [8.76, 1.03, 40.68], [7.82, 7.63, 40.68], [6.88, 0.08, 39.1], [0.28, 8.57, 38.02], [6.88, 0.08, 35.84], [0.29, 8.57, 34.73], [8.77, 1.05, 33.2], [7.84, 7.62, 33.2], [6.88, 0.09, 31.68], [0.29, 8.63, 30.64], [1.22, 1.97, 50.88], [4.05, 1.03, 49.74], [3.1, 2.91, 48.17], [2.16, 0.08, 48.17], [1.22, 1.97, 46.6], [4.05, 1.03, 45.51], [1.22, 1.97, 43.33], [4.05, 1.03, 42.25], [3.1, 2.91, 40.68], [2.16, 0.08, 40.68], [1.22, 1.97, 39.1], [4.05, 1.03, 38.02], [1.22, 1.97, 35.84], [4.04, 1.03, 34.74], [3.09, 2.93, 33.17], [2.16, 0.09, 33.18], [1.21, 2.0, 31.57], [4.03, 0.96, 30.61], [3.11, 7.63, 50.88], [5.94, 6.69, 49.74], [4.99, 8.57, 48.17], [4.05, 5.74, 48.17], [3.1, 7.63, 46.6], [5.93, 6.68, 45.51], [3.11, 7.63, 43.33], [5.93, 6.69, 42.25], [4.99, 8.57, 40.68], [4.05, 5.74, 40.68], [3.1, 7.63, 39.1], [5.93, 6.68, 38.02], [3.11, 7.63, 35.84], [5.94, 6.67, 34.73], [4.98, 8.55, 33.21], [4.03, 5.72, 33.18], [3.12, 7.6, 31.59], [6.0, 6.67, 30.66], [8.77, 5.74, 50.88], [2.17, 4.8, 49.74], [1.22, 6.68, 48.17], [0.28, 3.85, 48.17], [8.76, 5.74, 46.6], [2.16, 4.8, 45.51], [8.76, 5.74, 43.33], [2.16, 4.8, 42.25], [1.22, 6.69, 40.68], [0.28, 3.86, 40.68], [8.76, 5.74, 39.1], [2.16, 4.8, 38.02], [8.76, 5.74, 35.84], [2.17, 4.8, 34.76], [1.24, 6.66, 33.18], [0.3, 3.87, 33.17], [8.8, 5.75, 31.59], [2.19, 4.8, 30.32]], "relaxed_positions_A": [[2.36, 0.0, 6.72], [9.43, 2.36, 8.13], [0.0, 9.43, 9.43], [2.35, 2.35, 9.43], [2.35, 0.0, 10.75], [0.0, 2.36, 12.02], [2.36, 0.0, 14.46], [0.0, 2.36, 15.76], [0.0, 0.0, 17.09], [2.36, 2.36, 17.09], [2.36, 0.0, 18.42], [0.0, 2.36, 19.72], [2.36, 0.0, 22.16], [0.01, 2.35, 23.44], [9.43, 9.41, 24.75], [2.37, 2.37, 24.76], [2.35, 0.0, 26.05], [0.07, 2.29, 27.42], [2.36, 4.71, 6.72], [9.43, 7.07, 8.13], [0.0, 4.71, 9.43], [2.35, 7.07, 9.43], [2.35, 4.72, 10.75], [0.0, 7.07, 12.02], [2.36, 4.71, 14.46], [0.0, 7.07, 15.76], [0.0, 4.71, 17.09], [2.36, 7.07, 17.09], [2.36, 4.71, 18.42], [0.0, 7.07, 19.72], [2.36, 4.71, 22.16], [9.43, 7.06, 23.45], [9.44, 4.68, 24.76], [2.32, 7.06, 24.76], [2.35, 4.71, 26.13], [9.36, 7.01, 27.39], [7.07, 0.0, 6.72], [4.71, 2.36, 8.13], [4.71, 9.43, 9.43], [7.07, 2.35, 9.43], [7.07, 0.0, 10.75], [4.71, 2.36, 12.02], [7.07, 0.0, 14.46], [4.71, 2.36, 15.76], [4.71, 0.0, 17.09], [7.07, 2.36, 17.09], [7.07, 0.0, 18.42], [4.71, 2.36, 19.72], [7.07, 0.0, 22.16], [4.72, 2.37, 23.46], [4.71, 0.03, 24.75], [7.1, 2.36, 24.75], [7.08, 0.0, 26.04], [4.78, 2.42, 27.38], [7.07, 4.71, 6.72], [4.71, 7.07, 8.13], [4.71, 4.71, 9.43], [7.07, 7.07, 9.43], [7.07, 4.72, 10.75], [4.71, 7.07, 12.02], [7.07, 4.71, 14.46], [4.71, 7.07, 15.76], [4.71, 4.71, 17.09], [7.07, 7.07, 17.09], [7.07, 4.71, 18.42], [4.71, 7.07, 19.72], [7.07, 4.71, 22.16], [4.7, 7.07, 23.46], [4.7, 4.73, 24.76], [7.05, 7.07, 24.75], [7.07, 4.71, 26.05], [4.65, 7.13, 27.35], [5.0, 3.86, 50.87], [7.83, 2.92, 49.73], [6.88, 4.8, 48.16], [5.93, 1.97, 48.16], [4.99, 3.86, 46.59], [7.82, 2.91, 45.5], [4.99, 3.86, 43.32], [7.82, 2.92, 42.24], [6.88, 4.8, 40.66], [5.94, 1.97, 40.66], [4.99, 3.86, 39.09], [7.82, 2.91, 38.01], [4.99, 3.86, 35.83], [7.82, 2.92, 34.76], [6.88, 4.79, 33.18], [5.92, 1.98, 33.21], [4.97, 3.85, 31.62], [7.76, 2.94, 30.59], [6.88, 0.09, 50.87], [0.28, 8.57, 49.73], [8.76, 1.03, 48.16], [7.82, 7.63, 48.16], [6.88, 0.09, 46.59], [0.28, 8.57, 45.5], [6.88, 0.08, 43.32], [0.28, 8.57, 42.24], [8.76, 1.03, 40.66], [7.82, 7.63, 40.66], [6.88, 0.08, 39.09], [0.28, 8.57, 38.01], [6.88, 0.08, 35.83], [0.29, 8.57, 34.75], [8.77, 1.05, 33.2], [7.84, 7.62, 33.21], [6.88, 0.09, 31.7], [0.28, 8.64, 30.63], [1.22, 1.97, 50.87], [4.05, 1.03, 49.73], [3.11, 2.91, 48.16], [2.16, 0.08, 48.16], [1.22, 1.97, 46.59], [4.05, 1.03, 45.5], [1.22, 1.97, 43.32], [4.05, 1.03, 42.24], [3.1, 2.92, 40.66], [2.16, 0.08, 40.66], [1.22, 1.97, 39.09], [4.05, 1.03, 38.01], [1.22, 1.97, 35.83], [4.04, 1.03, 34.75], [3.08, 2.93, 33.18], [2.16, 0.09, 33.18], [1.21, 2.0, 31.6], [4.02, 0.96, 30.62], [3.11, 7.63, 50.87], [5.94, 6.69, 49.73], [4.99, 8.57, 48.16], [4.05, 5.74, 48.16], [3.1, 7.63, 46.59], [5.94, 6.68, 45.5], [3.11, 7.63, 43.32], [5.94, 6.69, 42.24], [4.99, 8.57, 40.66], [4.05, 5.74, 40.66], [3.11, 7.63, 39.09], [5.94, 6.68, 38.01], [3.11, 7.63, 35.83], [5.94, 6.68, 34.75], [4.98, 8.56, 33.21], [4.03, 5.72, 33.18], [3.11, 7.6, 31.63], [6.0, 6.67, 30.66], [8.77, 5.74, 50.87], [2.17, 4.8, 49.73], [1.22, 6.69, 48.16], [0.28, 3.85, 48.16], [8.76, 5.74, 46.59], [2.16, 4.8, 45.5], [8.76, 5.74, 43.32], [2.16, 4.8, 42.24], [1.22, 6.69, 40.66], [0.28, 3.86, 40.66], [8.76, 5.74, 39.09], [2.16, 4.8, 38.01], [8.76, 5.74, 35.83], [2.16, 4.8, 34.79], [1.24, 6.66, 33.18], [0.3, 3.88, 33.17], [8.8, 5.75, 31.62], [2.19, 4.8, 30.29]], "largest_force_eV_per_A": 0.064}, "run_times": ["structure search with the learned potential PET-MAD and D3 (162 atoms): 142 s on 16 vCPUs (AMD EPYC).", "r²SCAN+rVV10 potentials and edges of a bulk crystal in our DFT code, 2 runs (6 atoms): 5 s each on 16 vCPUs (AMD EPYC, Intel Xeon).", "HSE06 band edges of a bulk crystal in our DFT code, 2 runs (6 atoms): 6 to 8 s each on 16 vCPUs (AMD EPYC).", "r²SCAN+rVV10 relaxation of a slab in our DFT code, 3 runs (72 to 162 atoms): 41 to 413 s each on 16 vCPUs (Intel Xeon).", "r²SCAN+rVV10 single point of a slab in our DFT code, 3 runs (72 to 162 atoms): 48 to 183 s each on 16 vCPUs (Intel Xeon)."]}